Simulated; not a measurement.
{"material": "Im-3m Cs(111) on P6₃/mmc MoS₂(0001)", "family": "metals on semiconductors and insulators", "design": {"substrate": "MoS2", "film": "Cs", "fit": 1}, "method": "One abrupt interface between two stoichiometric slabs in vacuum, at 0 K, with the film strained to the substrate. Indices are on the axes of each space group's standard setting. Each crystal was relaxed beforehand in r²SCAN+rVV10 in VASP. The learned potential PET-MAD ranked its faces and endings, and with D3 chose the arrangement, and but for magnetic metals and some other magnets set the film's thinning and inner displacements and each slab's far face, which DFT holds as they are. r²SCAN+rVV10 in our DFT code (PAW, 480 eV, dipole correction) relaxed up to 6 Å on each side of the interface, and the same atoms of each slab alone, for up to three pairs of endings. The values are those of the pair with the highest work of separation less the cost of its two cuts, which is the potential's less what the bare slabs gain in DFT. Band edges are those of the unstrained bulk crystals in HSE06, plus any spin–orbit shift from r²SCAN in VASP, lined up by the atoms' potentials in each slab's middle, and followed to the interface along any field there.", "check_against_measurements": {"summary": "The barriers were compared with published measurements on 249 pairs, whatever face was measured and with a pair's two barriers related by its measured gap, and were 0.45 eV off for electrons and 0.53 for holes (root mean square), with the largest misses on wide gaps. Their differences between two substrates under one metal beat predicting none, though for electrons only narrowly without the gaps of over 5 eV, but those between two metals on one substrate didn't: they were 0.44 eV off against 0.38, though 70% of those measured at 0.2 eV or more had the right sign. The works were compared with those of 62 pairs, mostly from liquid drops on ceramics or glass and then raised by 28% (the median by which the solid metals' calculated surface energies exceed their liquids' measured surface tensions), and were 0.76 J/m² too high on average, most of all on nitrides, SiC and diamond, and their differences were worse than predicting none (1.04 against 0.54 J/m²). The dipole is unchecked. Where two metals' barriers were calculated to differ by 0.65 eV or more, the measured difference was typically a third of that, so a ranking of metals is the calculation's, and may not hold in real contacts. The 25 electron barriers that were calculated at 0.6 eV or less, with 1.5 eV or more for holes, were 0.5 eV too low on average. About a fifth of the library was added after this comparison: most of its magnets, ordered alloys and semimetals, every crystal of over 24 atoms, and those with Pr, Nd or a noble gas. Eleven electron barriers with those metals, seven of them Cr's, were then 0.77 eV off, or 0.43 without Cr on BN, which was 2.2 eV too low. Three more were stopped unfinished.", "properties": {"electron barrier": {"bar": "missed, with an error in a change of substrate of 0.63 eV, against a bar of 0.40 and 1.31 for predicting no change", "least_change_taken_as_resolved": "0.65 eV"}, "hole barrier": {"bar": "missed, with an error in a change of substrate of 0.80 eV, against a bar of 0.40 and 1.71 for predicting no change", "least_change_taken_as_resolved": "0.8 eV"}}, "failed": {"a barrier's change between two metals on one substrate": "an error of 0.44 eV, against a bar of 0.40 and 0.38 for predicting no change", "work of separation": "an error in a change of 1.04 J/m², against a bar of 0.45 and 0.54 for predicting no change"}}, "known_limit": "Against measurements of liquid metals on crystals with a gap, this method's works of separation did worse than predicting no change. They are those of ideal, clean faces, and can be many times the measured ones, above all on diamond, SiC and nitrides.", "warnings": ["Nothing tests how far the two crystals would react in time, or whether this interface could be grown. Other faces, endings or oxygen contents can give very different values."], "caution": "Some of these results are doubtful; see the notes after them.", "substrate": {"formula": "MoS2", "space_group": "P6_3/mmc", "lattice_lengths_A": [3.175, 3.175, 12.402], "face": "(0001)", "cells_in_the_ending": 1, "outer_planes_before_relaxing": "S, Mo at 1.6 Å", "on_the_relaxed_bare_face": "each element's outermost atom lies at a depth of 0.0 Å for S and 1.6 Å for Mo", "hse06_gap_eV": 1.45, "r2scan_rvv10_gap_without_spin_orbit_coupling_eV": 1.01, "spin_orbit_coupling_included": true, "bare_ionisation_energy_eV": 5.73, "bare_electron_affinity_eV": 4.29}, "film": {"formula": "Cs", "space_group": "Im-3m", "lattice_lengths_A": [6.161, 6.161, 6.161], "face": "(111)", "cells_in_the_ending": 1, "outer_planes_before_relaxing": "Cs, Cs at 1.8 Å", "note": "The lattice lengths are the unstrained crystal's, and the bare levels the strained film's.", "bare_work_function_eV": 2.03}, "fit": "1 cell of Cs(111) on 7 of MoS₂(0001), with [1-10] along [5-4-10], in 61.1 Å² and 91 atoms; the film is strained by −3.6% and −3.6% in the plane and +4.0% along its normal", "values": {"electron_barrier_eV": 0.36, "hole_barrier_eV": 1.08, "work_of_separation_J_per_m2": 0.56, "shortest_distance_across_A": 3.32, "interface_dipole_eV": -2.62}, "standard_errors": {}, "definitions": {"electron_barrier_eV": "The substrate's conduction edge less the Fermi level.", "hole_barrier_eV": "The Fermi level less the substrate's valence edge.", "work_of_separation_J_per_m2": "The energy to part the interface into two relaxed slabs, with the film still strained.", "shortest_distance_across_A": "The shortest distance between an atom of the substrate and one of the film.", "interface_dipole_eV": "How far joining raises the film's levels against the substrate's, from where a common vacuum level puts them."}, "search": ["the learned potential PET-MAD, with D3's dispersion, relaxed 32 placings, and has a work of separation of 0.80 J/m² for this one", "MoS₂ ends, before relaxing and in one cell of its face, in S, Mo at 1.6 Å"], "other_endings": [], "bonding": "shortest distance across 3.32 Å (Cs–S, the film's atom first); contacts within 1.17 times their covalent radii and 0.7 Å of both atoms' shortest: Cs–S 9.8 per nm² at 3.32–3.51 Å", "structure": {"cell_A": [[-1.587, 8.248, 0.0], [-6.35, -5.499, 0.0], [0.0, 0.0, 48.0]], "symbols": "S Mo S S Mo S S Mo S S Mo S S Mo S S Mo S S Mo S S Mo S S Mo S S Mo S S Mo S S Mo S S Mo S S Mo S S Mo S S Mo S S Mo S S Mo S S Mo S S Mo S S Mo S S Mo S S Mo S S Mo S S Mo S S Mo S S Mo S S Mo S Cs Cs Cs Cs Cs Cs Cs", "substrate_atoms": 84, "positions_from_the_learned_potential_A": [[-3.18, -1.83, 6.71], [-4.76, -0.92, 8.27], [-3.18, -1.83, 9.82], [-4.76, -0.92, 12.87], [-3.17, -1.83, 14.43], [-4.76, -0.92, 15.98], [-3.17, -1.83, 19.07], [-4.76, -0.92, 20.63], [-3.17, -1.83, 22.18], [-4.76, -0.91, 25.19], [-3.18, -1.83, 26.75], [-4.77, -0.9, 28.29], [-4.76, 0.92, 6.71], [-6.35, 1.83, 8.27], [-4.76, 0.92, 9.82], [-6.35, 1.83, 12.87], [-4.76, 0.92, 14.43], [-6.35, 1.83, 15.98], [-4.76, 0.92, 19.07], [-6.35, 1.83, 20.63], [-4.76, 0.92, 22.18], [-6.34, 1.83, 25.19], [-4.75, 0.92, 26.75], [-6.32, 1.85, 28.29], [-1.59, 0.92, 6.71], [-3.18, 1.83, 8.27], [-1.59, 0.92, 9.82], [-3.17, 1.83, 12.87], [-1.59, 0.92, 14.43], [-3.17, 1.83, 15.98], [-1.59, 0.92, 19.07], [-3.17, 1.83, 20.63], [-1.59, 0.92, 22.18], [-3.17, 1.83, 25.19], [-1.6, 0.92, 26.75], [-3.17, 1.83, 28.33], [-3.18, 3.67, 6.71], [-4.76, 4.58, 8.27], [-3.18, 3.67, 9.82], [-4.76, 4.58, 12.87], [-3.17, 3.67, 14.43], [-4.76, 4.58, 15.98], [-3.17, 3.67, 19.07], [-4.76, 4.58, 20.63], [-3.17, 3.67, 22.18], [-4.75, 4.58, 25.19], [-3.17, 3.65, 26.75], [-4.74, 4.58, 28.3], [-6.35, 3.67, 6.71], [-6.35, -3.67, 8.27], [-6.35, 3.67, 9.82], [-6.35, -3.67, 12.87], [-6.35, 3.67, 14.43], [-6.35, -3.67, 15.98], [-6.35, 3.67, 19.07], [-6.35, -3.67, 20.63], [-6.35, 3.67, 22.18], [-6.35, -3.67, 25.19], [-6.34, 3.67, 26.75], [-6.36, -3.68, 28.3], [-6.35, -1.83, 6.71], [-1.59, 4.58, 8.27], [-6.35, -1.83, 9.82], [-1.59, 4.58, 12.87], [-6.35, -1.83, 14.43], [-1.59, 4.58, 15.98], [-6.35, -1.83, 19.07], [-1.59, 4.58, 20.63], [-6.35, -1.83, 22.18], [-1.59, 4.58, 25.19], [-6.35, -1.84, 26.75], [-1.58, 4.56, 28.29], [-1.59, 6.42, 6.71], [-1.59, -0.92, 8.27], [-1.59, 6.42, 9.82], [-1.59, -0.92, 12.87], [-1.59, 6.42, 14.43], [-1.59, -0.92, 15.98], [-1.59, 6.42, 19.07], [-1.59, -0.92, 20.63], [-1.59, 6.42, 22.18], [-1.58, -0.91, 25.19], [-1.58, 6.41, 26.76], [-1.6, -0.9, 28.29], [-7.57, 1.04, 41.29], [-2.81, 1.94, 39.49], [-4.39, -2.63, 37.7], [-7.57, 1.03, 35.8], [-3.18, 1.85, 33.46], [-4.76, -2.74, 31.12], [-1.59, 6.43, 31.04]], "relaxed_positions_A": [[-3.18, -1.83, 6.71], [-4.76, -0.92, 8.27], [-3.18, -1.83, 9.82], [-4.76, -0.92, 12.87], [-3.17, -1.83, 14.43], [-4.76, -0.92, 15.98], [-3.17, -1.83, 19.07], [-4.76, -0.92, 20.63], [-3.17, -1.83, 22.18], [-4.76, -0.92, 25.24], [-3.18, -1.83, 26.8], [-4.76, -0.9, 28.37], [-4.76, 0.92, 6.71], [-6.35, 1.83, 8.27], [-4.76, 0.92, 9.82], [-6.35, 1.83, 12.87], [-4.76, 0.92, 14.43], [-6.35, 1.83, 15.98], [-4.76, 0.92, 19.07], [-6.35, 1.83, 20.63], [-4.76, 0.92, 22.18], [-6.35, 1.83, 25.25], [-4.74, 0.92, 26.8], [-6.32, 1.84, 28.35], [-1.59, 0.92, 6.71], [-3.18, 1.83, 8.27], [-1.59, 0.92, 9.82], [-3.17, 1.83, 12.87], [-1.59, 0.92, 14.43], [-3.17, 1.83, 15.98], [-1.59, 0.92, 19.07], [-3.17, 1.83, 20.63], [-1.59, 0.92, 22.18], [-3.17, 1.83, 25.23], [-1.6, 0.94, 26.8], [-3.17, 1.83, 28.37], [-3.18, 3.67, 6.71], [-4.76, 4.58, 8.27], [-3.18, 3.67, 9.82], [-4.76, 4.58, 12.87], [-3.17, 3.67, 14.43], [-4.76, 4.58, 15.98], [-3.17, 3.67, 19.07], [-4.76, 4.58, 20.63], [-3.17, 3.67, 22.18], [-4.76, 4.58, 25.25], [-3.17, 3.65, 26.8], [-4.75, 4.58, 28.36], [-6.35, 3.67, 6.71], [-6.35, -3.67, 8.27], [-6.35, 3.67, 9.82], [-6.35, -3.67, 12.87], [-6.35, 3.67, 14.43], [-6.35, -3.67, 15.98], [-6.35, 3.67, 19.07], [-6.35, -3.67, 20.63], [-6.35, 3.67, 22.18], [-6.35, -3.66, 25.24], [-6.35, 3.68, 26.8], [-6.35, -3.67, 28.36], [-6.35, -1.83, 6.71], [-1.59, 4.58, 8.27], [-6.35, -1.83, 9.82], [-1.59, 4.58, 12.87], [-6.35, -1.83, 14.43], [-1.59, 4.58, 15.98], [-6.35, -1.83, 19.07], [-1.59, 4.58, 20.63], [-6.35, -1.83, 22.18], [-1.58, 4.58, 25.25], [-6.34, -1.84, 26.8], [-1.58, 4.55, 28.36], [-1.59, 6.42, 6.71], [-1.59, -0.92, 8.27], [-1.59, 6.42, 9.82], [-1.59, -0.92, 12.87], [-1.59, 6.42, 14.43], [-1.59, -0.92, 15.98], [-1.59, 6.42, 19.07], [-1.59, -0.92, 20.63], [-1.59, 6.42, 22.18], [-1.58, -0.92, 25.26], [-1.58, 6.41, 26.81], [-1.61, -0.9, 28.35], [-7.8, 0.98, 40.9], [-3.05, 1.88, 39.1], [-4.63, -2.7, 37.31], [-7.81, 0.96, 35.41], [-3.04, 1.87, 33.42], [-4.73, -2.74, 31.33], [-1.58, 6.42, 31.11]], "largest_force_eV_per_A": 0.064}, "notes_on_the_results": {"warnings": ["The joined cell has rearranged, moving an atom of Cs in Cs by 1.2 Å, and another search could end elsewhere."]}, "run_times": ["structure search with the learned potential PET-MAD and D3 (91 atoms): 159 s on 16 vCPUs (AMD EPYC).", "r²SCAN+rVV10 potentials and edges of a bulk crystal in our DFT code (6 atoms): 5 s on 16 vCPUs (Intel Xeon).", "HSE06 band edges of a bulk crystal in our DFT code (6 atoms): 6 s on 16 vCPUs (AMD EPYC).", "r²SCAN+rVV10 relaxation of a slab in our DFT code, 2 runs (84 to 91 atoms): 35 to 130 s each on 16 vCPUs (AMD EPYC).", "r²SCAN+rVV10 single point of a slab in our DFT code, 2 runs (84 to 91 atoms): 262 to 415 s each on 16 vCPUs (AMD EPYC, Intel Xeon).", "r²SCAN+rVV10 relaxation of a slab in our DFT code (7 atoms): 29 s on 16 vCPUs (AMD EPYC).", "r²SCAN+rVV10 single point of a slab in our DFT code (7 atoms): 27 s on 16 vCPUs (AMD EPYC)."]}